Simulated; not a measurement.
{"material": "amorphous Si₅₀Y₃₅Al₁₅ oxynitride with 9% N", "family": "silicate, aluminate and oxynitride glasses", "design": {"Al": 15, "Mg": 0, "Sr": 0, "La": 0, "Y": 35, "Sc": 0, "Ta": 0, "Ti": 0, "nitrogen": 9}, "nominal_atomic_percent": {"Si": 18.69, "Y": 13.09, "Al": 5.61, "O": 56.98, "N": 5.63}, "method": "One small cell of this glass, which a learned potential quenched from the melt. r²SCAN in the DFT code relaxed the atoms without spin, in a cell whose volume the potential had set, and HSE06 was run on the result. A gap lies between a cell's highest filled and lowest empty levels at Γ, so tail and defect states count. The formation energy is from the elements' crystals and O₂ and N₂ molecules, with no correction. The quench is many orders of magnitude faster than any real melt's, and the glass has no hydrogen or pores, so a deposited film may be denser or lighter. This composition may crystallise, unmix or lose nitrogen when it is really melted.", "check_against_measurements": "None of these values has been checked against measurements.", "atoms_in_the_cell": {"Al": 5, "N": 5, "O": 45, "Si": 15, "Y": 10}, "shows_crystalline_order": false, "formation_energy_ev_per_atom": -3.044, "r2scan_gap_ev": 3.902, "hse06_gap_ev": 4.782, "relaxation": {"converged": true, "steps": 6, "energy_change_ev": -0.094, "largest_force_left_ev_per_angstrom": 0.044}, "structure_from_the_learned_potential": {"cubic_cell_side_angstrom": 10.184, "positions_angstrom": {"Al": [[8.023, 6.546, 8.477], [1.004, 2.292, 6.256], [0.429, 0.931, 3.418], [4.645, 9.411, 1.204], [2.413, 5.846, 2.03]], "N": [[8.203, 8.245, 9.209], [3.015, 2.54, 2.856], [10.056, 9.725, 4.453], [0.008, 9.063, 7.291], [7.932, 9.077, 1.879]], "O": [[1.433, 5.273, 0.627], [4.605, 0.174, 6.83], [1.662, 7.11, 8.309], [1.588, 1.548, 0.139], [5.58, 1.713, 8.975], [9.547, 1.422, 6.301], [0.467, 9.328, 10.074], [7.348, 1.519, 0.886], [2.063, 7.325, 2.921], [5.695, 3.527, 0.673], [3.759, 5.811, 6.832], [5.086, 2.072, 4.461], [3.134, 9.536, 0.356], [3.386, 3.496, 8.72], [8.823, 7.054, 4.406], [8.71, 6.007, 6.929], [5.929, 9.305, 10.161], [5.077, 8.147, 2.429], [9.363, 3.948, 1.275], [7.108, 0.657, 3.649], [8.751, 0.559, 8.862], [4.707, 0.744, 2.083], [6.488, 6.06, 3.086], [2.634, 3.398, 5.671], [2.19, 1.041, 6.667], [4.129, 5.814, 1.631], [6.753, 1.752, 6.336], [7.807, 9.408, 6.075], [5.436, 7.013, 5.434], [0.849, 2.432, 4.324], [2.586, 8.609, 6.198], [6.303, 6.595, 7.967], [9.583, 4.682, 4.975], [7.568, 3.161, 4.347], [6.554, 6.893, 0.665], [1.34, 10.112, 2.216], [9.522, 6.385, 1.846], [3.415, 0.143, 4.419], [0.421, 3.467, 7.488], [7.807, 3.116, 9.022], [5.976, 4.412, 6.573], [9.328, 1.321, 2.242], [2.199, 4.94, 3.594], [0.902, 6.793, 5.851], [9.265, 5.639, 9.42]], "Si": [[3.211, 10.156, 6.06], [7.876, 0.575, 2.148], [1.691, 10.172, 0.621], [2.225, 3.38, 4.064], [6.591, 2.553, 9.968], [7.239, 8.395, 0.446], [9.508, 9.301, 8.869], [9.941, 5.366, 0.659], [5.511, 6.605, 1.911], [5.422, 5.956, 6.754], [1.269, 7.972, 7.046], [4.014, 1.337, 3.43], [9.553, 6.165, 5.569], [6.689, 1.883, 4.701], [9.387, 9.973, 5.964]], "Y": [[3.168, 6.773, 4.82], [6.576, 10.11, 7.915], [4.548, 2.703, 7.019], [8.308, 4.812, 3.132], [8.334, 3.468, 6.738], [9.584, 2.195, 10.131], [3.705, 2.654, 0.544], [1.98, 4.971, 8.106], [6.943, 8.222, 4.233], [0.073, 8.237, 2.802]]}}, "structure_relaxed_by_dft": {"cubic_cell_side_angstrom": 10.184, "positions_angstrom": {"Al": [[8.011, 6.542, 8.49], [1.035, 2.296, 6.25], [0.42, 0.919, 3.427], [4.624, 9.397, 1.194], [2.411, 5.856, 2.021]], "N": [[8.205, 8.235, 9.22], [3.07, 2.553, 2.841], [10.044, 9.719, 4.458], [0.006, 9.091, 7.302], [7.902, 9.063, 1.886]], "O": [[1.435, 5.287, 0.607], [4.633, 0.099, 6.79], [1.668, 7.164, 8.335], [1.569, 1.564, 0.142], [5.563, 1.716, 8.987], [9.563, 1.433, 6.296], [0.432, 9.35, 10.111], [7.345, 1.506, 0.881], [2.069, 7.33, 2.91], [5.703, 3.51, 0.68], [3.754, 5.792, 6.826], [5.105, 2.04, 4.483], [3.116, 9.556, 0.346], [3.384, 3.52, 8.727], [8.812, 7.065, 4.401], [8.698, 6.042, 6.932], [5.921, 9.297, 10.156], [5.055, 8.126, 2.405], [9.392, 3.951, 1.287], [7.11, 0.638, 3.663], [8.727, 0.55, 8.846], [4.726, 0.718, 2.085], [6.489, 6.076, 3.082], [2.655, 3.401, 5.664], [2.233, 1.053, 6.665], [4.129, 5.788, 1.637], [6.781, 1.755, 6.352], [7.805, 9.416, 6.088], [5.414, 7.021, 5.436], [0.893, 2.408, 4.32], [2.565, 8.613, 6.187], [6.293, 6.595, 7.96], [9.572, 4.702, 4.981], [7.595, 3.141, 4.354], [6.549, 6.877, 0.653], [1.341, 10.121, 2.224], [9.526, 6.382, 1.848], [3.409, 0.141, 4.405], [0.443, 3.498, 7.444], [7.812, 3.111, 9.033], [5.978, 4.417, 6.569], [9.318, 1.302, 2.244], [2.196, 4.939, 3.586], [0.888, 6.795, 5.876], [9.27, 5.629, 9.422]], "Si": [[3.22, 10.144, 6.041], [7.86, 0.561, 2.153], [1.674, 0.013, 0.625], [2.261, 3.373, 4.056], [6.593, 2.554, 9.962], [7.226, 8.381, 0.446], [9.498, 9.304, 8.883], [9.943, 5.368, 0.666], [5.509, 6.592, 1.901], [5.413, 5.957, 6.754], [1.258, 7.989, 7.065], [4.04, 1.33, 3.424], [9.539, 6.19, 5.575], [6.706, 1.873, 4.718], [9.379, 9.987, 5.97]], "Y": [[3.153, 6.784, 4.825], [6.55, 10.084, 7.923], [4.544, 2.724, 7.016], [8.312, 4.827, 3.132], [8.362, 3.452, 6.722], [9.553, 2.156, 10.179], [3.719, 2.649, 0.508], [1.975, 5.006, 8.111], [6.936, 8.241, 4.219], [0.068, 8.247, 2.778]]}}, "run_times": ["a learned potential's quench at 7 K/ps in LAMMPS, 4 melts to a run, 4 runs (396 to 401 atoms): 3,688 to 3,848 s each on 4 vCPUs (AMD EPYC).", "a learned potential's quench of 6 small cells in LAMMPS (78 atoms): 230 s on 4 vCPUs (AMD EPYC).", "r²SCAN relaxation, 6 runs (78 to 83 atoms): 21 to 79 s each on 16 vCPUs (AMD EPYC, Intel Xeon).", "r²SCAN single point, 6 runs (78 to 83 atoms): 7 to 13 s each on 16 vCPUs (AMD EPYC, Intel Xeon).", "HSE06 single point, 6 runs (78 to 83 atoms): 13 to 23 s each on 16 vCPUs (AMD EPYC, Intel Xeon)."]}